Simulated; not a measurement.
{"formula": "NbNiP2", "space_group": "P6_3/mmc", "property": "Bader charges", "method": {"name": "r²SCAN, with Bader's analysis of the density", "program": "our DFT code", "known_error": "In our tests on over 100 crystals, our DFT code's and VASP's mean charges of an element differed by 0.01 e in the median, and by about 0.3 e at most, in perchlorates, where our DFT code's match a calculation with all the electrons."}, "notes": ["A Bader charge is not an oxidation state: in a salt it's usually smaller, and in an alloy it also counts how the atoms share the space.", "Our own script averages the atoms' charges, and gives any maximum of the density on a bond between two like atoms of a non-metal or metalloid to those atoms.", "Electrons between the atoms, as in an electride, count as an atom's unless the density has a maximum there."], "values": {"mean_charges_e": {"Nb": 1.25, "Ni": 0.2, "P": -0.72}, "mean_basin_volumes_Å3": {"Nb": 13.8, "Ni": 9.9, "P": 16.2}}, "structure": {"cell": {"a": 3.376, "c": 11.372}, "sites": [["Nb", "2b", 0, 0, 0.25], ["Ni", "2a", 0, 0, 0], ["P", "4f", "1/3", "2/3", 0.1071]], "relaxed_in": "r²SCAN", "starting_structure": "a guess, made by putting other elements into another crystal's structure, and relaxing or resizing it with learned potentials"}, "ground_state": {"method": "r²SCAN", "program": "our DFT code", "energy_above_hull_meV_per_atom": 0, "magnetic_order": "none"}, "run_times": {"this_property": ["Our DFT code, r²SCAN single point with Bader charges (8 atoms, 1,125 k-points): 23 s on 4 vCPUs (AMD EPYC)."]}}